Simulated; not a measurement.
{"property": "cleavage with guests", "host": "Ir", "host_structure": "fcc", "plane": "(1 1 1)", "guest": "Rh on Ir sites", "coverage": "3.91 per nm², which is 1 in 4 of the plane's own cells", "series": ["The cleavage of fcc Ir on (1 1 1), with guests on Ir sites, 1 in 4 cells", "The cleavage of fcc Ir on (1 1 1), with Rh on Ir sites"], "definition": "The guests lie in an ordered sheet at the cut. The work of separation is the energy to part the crystal at a cut, per unit area, and so is the sum of the two new faces' energies. The rigid one moves the two sides apart with no atom relaxed, and the traction is its slope with the opening. The relaxed work's change for each guest is the guest's energy on the new face less that in the crystal, which is the segregation energy in Rice and Wang's theory of embrittlement. A negative one weakens the crystal. The number of guests is fixed, as in a fast fracture, and every cell is neutral. The relaxed work takes them from their lowest form in the crystal to their lowest on a face, and the rigid one parts the crystal as it has relaxed around them. The rigid values are those of one cut. The cut one layer further along, or one that leaves the guests on the other half, can be weaker. Other defects of the same atoms in the crystal, such as an interstitial guest beside a vacancy, weren't searched, and may be lower. The z axis is the plane's normal, so a slab's upper face is (1 1 1).", "method": "r²SCAN in VASP 6.6.1 (a patched build), on 28 sites that are 15.5 Å thick, in a cell of 5.44 × 5.44 Å at 60°, with about 12.5 Å of vacuum once they're apart. The learned potential PET-MAD ranked the plane's cuts, of which r²SCAN's lowest was taken, and searched the clean faces for a reconstruction in this cell. It then relaxed the guest from the faces' outermost Ir sites, and from each sort of Ir site in the crystal, in 22 relaxations. r²SCAN relaxed the lowest forms, and every value and structure here is DFT's. In the crystal the plane's lattice and the cell's lean were held, and its height relaxed on the coarser mesh, so the traction at no opening isn't quite zero. Moments were tried with the guest in the crystal and on a face. In the guest's relaxations, the host's own atoms were given moments only on a face whose clean form has some. Proposed forms in which a layer peels off, or a whole dense plane of a clean face slides onto other sites, were left out, since in a metastable crystal they begin another phase. The slab's middle, with 4 of its atoms, was held as in the crystal. The rest was relaxed on 25 k-points, and the energy is on 75 k-points, with Methfessel–Paxton smearing of 0.16 eV and, where its faces differ, a dipole correction. A relaxation had that only if the slab has a gap and its two vacuum levels differ by over 1 eV. The closed cell has the same points in the plane, and its cut was opened by lengthening its third vector, with fewer points along that as it opens, which can move the curve's tail by up to 3% of the work. All values are from plane waves to 600 eV and the PAW datasets Ir_sv_GW and Rh_sv_GW. Stresses were corrected for the basis's Pulay stress. Moments, parallel on each face, were tried on any d elements among the atoms that lose bonds. A magnetic state is given if it's over 4 meV lower, so where moments are just setting in, a traction can be too high by a few per cent of the peak. PBEsol, RPBE and r²SCAN+rVV10 repeated the key energies, and the traction at r²SCAN's peak, as single points on its structures, strained to their own lattices, but for r²SCAN+rVV10, which is on r²SCAN's. The other functionals had the starting moments of r²SCAN's magnetic states, and tried no others. Bader's charges are from critic2. Neighbours are listed out to 3.32 Å, or to 1.22 times the nearest one's distance if that is more, and gaps are those on the k-mesh. There is no spin–orbit coupling, zero-point motion or temperature.", "known_errors": "On the cases calculated so far, the main method missed its check against published measurements, most of them taken from abstracts or at second hand: against solutes' measured enthalpies of segregation to elements' surfaces, the sign was right in 63 of 69. The size was off by 85% (0.33 eV) at the median of 30, and typically 1.7 times the measured one, and the order was right in 87% of the pairs whose measurements differ by over 30%. In a few tests, a finer k-mesh, a thicker slab or single points in a second code, our DFT code, moved a guest's change in the relaxed work by about 0.01 eV, or under 1% of its cell's work. A harder search of 9 random cases moved none by over 0.01 eV. Those forms are included, but a face, or a guest on a site, may have a lower one too. The changes in the rigid work and the traction depend far more on the guest's form, and on how it lies to the cut: with N in AlN, two equally low forms give the first as 0.0 and −1.0 eV. ", "change_in_the_relaxed_work_eV_per_guest": {"r2SCAN": -0.02, "PBEsol": -0.02, "RPBE": -0.04, "r2SCAN+rVV10": -0.05}, "agreement_on_that_change": "A method is within 0.03 eV of zero, so the sign is unsure. The methods span 0.03 eV, or 92% of their mean size.", "change_in_the_relaxed_work_percent": {"r2SCAN": -0.3, "PBEsol": -0.2, "RPBE": -0.5, "r2SCAN+rVV10": -0.5}, "change_in_the_rigid_work_eV_per_guest": {"r2SCAN": 0.01, "PBEsol": 0.02, "RPBE": -0.01, "r2SCAN+rVV10": -0.01}, "change_in_the_peak_traction_percent": {"r2SCAN": -1.5, "PBEsol": -1.2, "RPBE": -1.8, "r2SCAN+rVV10": -1.5}, "agreement_on_the_traction's_change": "A method is within 1.5 percentage points of zero, so the sign is unsure. The methods span 0.6 percentage points, or 40% of their mean size.", "relaxed_work_of_separation_J_per_m2": {"with_guests": {"r2SCAN": 5.02, "PBEsol": 5.32, "RPBE": 4.13, "r2SCAN+rVV10": 5.87}, "clean": {"r2SCAN": 5.04, "PBEsol": 5.33, "RPBE": 4.15, "r2SCAN+rVV10": 5.9}}, "peak_traction_GPa": {"with_guests": {"r2SCAN": 41.8, "PBEsol": 44.2, "RPBE": 36.6, "r2SCAN+rVV10": 44.4}, "clean": {"r2SCAN": 42.5, "PBEsol": 44.7, "RPBE": 37.3, "r2SCAN+rVV10": 45.1}}, "cut": {"bonds_broken_in_the_cell": "12 Ir–Ir of 2.72 Å", "outermost_atoms": "4 Ir on both faces", "gap_between_its_atomic_planes_ang": 2.22}, "perfect_crystal_r2SCAN": {"space_group": "Fm-3m (225)", "conventional_cell_to_which_the_indices_refer": {"a_ang": 3.843}, "atoms": [{"element": "Ir", "neighbours_ang": "12 Ir at 2.718", "bader_charge_e": 0.0}]}, "guest_in_the_crystal_r2SCAN": {"distance_from_the_cut's_middle_ang": 1.11, "neighbours_ang": "12 Ir at 2.720", "bader_charge_e": 0.13, "expansion_along_the_normal_on_the_coarser_mesh_ang": 0.03, "that_on_the_finer_mesh_estimated_from_its_remaining_stress_ang": -0.01, "starts_on_the_coarser_mesh": [{"start": "one of the search's", "ended": "as the one given"}], "structure": {"cell_ang": [[5.435, 0.0, 0.0], [2.718, 4.707, 0.0], [-2.718, -1.569, 15.559]], "atoms_ang": ["Ir 1.359 0.785 1.102", "Ir 2.718 1.569 3.333", "Ir 4.077 2.354 5.555", "Ir 5.435 3.138 7.780", "Ir 6.794 3.923 10.007", "Ir 8.151 4.706 12.223", "Ir 2.716 3.139 1.113", "Ir 4.077 3.923 3.333", "Ir 5.435 4.707 5.556", "Ir 6.794 5.492 7.780", "Ir 8.153 6.276 10.003", "Ir 9.512 7.063 12.223", "Ir 10.871 7.845 14.447", "Ir 4.077 0.782 1.113", "Ir 5.435 1.569 3.333", "Ir 6.794 2.354 5.556", "Ir 8.153 3.138 7.780", "Ir 9.512 3.923 10.003", "Ir 10.873 4.706 12.223", "Ir 12.230 5.492 14.447", "Ir 5.437 3.139 1.113", "Ir 6.794 3.923 3.329", "Ir 8.153 4.707 5.556", "Ir 9.512 5.492 7.781", "Ir 10.871 6.276 10.003", "Ir 12.230 7.061 12.234", "Ir 13.589 7.845 14.447", "Rh 9.512 5.492 14.447"]}}, "guest_on_a_face_r2SCAN": {"face": "upper", "height_over_the_host's_outermost_atom_ang": 0.03, "neighbours_ang": "3 Ir at 2.690, 6 Ir at 2.718", "bader_charge_e": 0.09, "work_function_eV": {"upper_face": 5.44, "lower_face": 5.52}, "starts_on_the_coarser_mesh": [{"start": "one of the search's", "ended": "as the one given"}], "structure": {"cell_ang": [[5.435, 0.0, 0.0], [2.718, 4.707, 0.0], [0.0, 0.0, 25.8]], "atoms_ang": ["Ir 1.359 0.784 6.306", "Ir 2.718 1.569 8.464", "Ir 4.077 2.353 10.678", "Ir 5.436 3.138 12.907", "Ir 6.795 3.922 15.139", "Ir 8.154 4.707 17.345", "Ir 2.719 3.137 6.305", "Ir 4.077 3.922 8.464", "Ir 5.436 4.707 10.677", "Ir 6.795 5.491 12.907", "Ir 8.154 6.276 15.136", "Ir 9.513 7.060 17.345", "Ir 10.873 7.844 19.496", "Ir 4.077 0.785 6.305", "Ir 5.436 1.569 8.464", "Ir 6.795 2.353 10.677", "Ir 8.154 3.138 12.907", "Ir 9.513 3.923 15.136", "Ir 10.871 4.707 17.345", "Ir 12.230 5.493 19.496", "Ir 5.435 3.137 6.305", "Ir 6.795 3.922 8.466", "Ir 8.154 4.707 10.677", "Ir 9.513 5.491 12.907", "Ir 10.871 6.276 15.136", "Ir 12.230 7.061 17.351", "Ir 13.588 7.844 19.496", "Rh 9.513 5.491 19.531"]}}, "clean_slab_r2SCAN": {"work_function_eV": 5.52, "largest_move_from_the_crystal's_sites_ang": 0.06}, "rigid_opening_with_guests_r2SCAN": {"columns": ["opening_ang", "energy_J_per_m2", "traction_GPa"], "rows": ["0 | 0.0 | 1.83", "0.25 | 0.571 | 36.6", "0.45 | 1.376 | 41.8", "0.65 | 2.183 | 38.3", "0.9 | 3.039 | 30.1", "1.4 | 4.145 | 15.1", "2.2 | 4.842 | 4.34", "apart | 5.123 | –"]}, "rigid_opening_clean_r2SCAN": {"columns": ["opening_ang", "energy_J_per_m2", "traction_GPa"], "rows": ["0 | 0.0 | 0.13", "0.25 | 0.559 | 36.9", "0.45 | 1.374 | 42.5", "0.65 | 2.193 | 38.8", "0.9 | 3.059 | 30.3", "1.4 | 4.162 | 15.0", "2.2 | 4.844 | 4.21", "apart | 5.117 | –"]}, "run_times": ["r²SCAN relaxation of the crystal, in VASP (1 atoms): 229 s on 16 vCPUs (AMD EPYC).", "a search of cuts and their faces on the learned potential PET-MAD (7 atoms): 72 s on 16 vCPUs (Intel Xeon).", "r²SCAN relaxation of a slab, in VASP (7 atoms): 129 s on 16 vCPUs (AMD EPYC).", "r²SCAN trial of moments, in VASP (7 atoms): 237 s on 16 vCPUs (Intel Xeon).", "r²SCAN relaxation of a slab, from a shake, in VASP (7 atoms): 463 s on 16 vCPUs (Intel Xeon).", "a search of faces in a wider cell on the learned potential PET-MAD (28 atoms): 228 s on 16 vCPUs (AMD EPYC).", "r²SCAN relaxation of a slab, in VASP, 2 runs (28 atoms): 318 to 1,947 s each on 32 vCPUs (AMD EPYC, Intel Xeon).", "r²SCAN trial of moments, in VASP, 3 runs (28 atoms): 802 to 1,406 s each on 32 vCPUs (AMD EPYC).", "r²SCAN relaxation of a slab, from a shake, in VASP (28 atoms): 2,228 s on 32 vCPUs (AMD EPYC).", "a search of a guest's sites on the learned potential PET-MAD (28 atoms): 167 s on 16 vCPUs (Intel Xeon).", "r²SCAN single point of the closed cell, in VASP, 3 runs (28 atoms): 291 to 1,087 s each on 32 vCPUs (AMD EPYC).", "r²SCAN single point of a slab, in VASP, 4 runs (28 atoms): 867 to 3,095 s each on 32 vCPUs (AMD EPYC, Intel Xeon).", "r²SCAN single point of a partly opened cut, in VASP, 12 runs (28 atoms): 610 to 2,229 s each on 32 vCPUs (AMD EPYC, Intel Xeon).", "PBEsol relaxation of the crystal, in VASP (1 atoms): 30 s on 16 vCPUs (AMD EPYC).", "PBEsol single point of the closed cell, in VASP, 2 runs (28 atoms): 295 to 384 s each on 32 vCPUs (AMD EPYC).", "PBEsol single point of a slab, in VASP, 4 runs (28 atoms): 320 to 644 s each on 32 vCPUs (AMD EPYC, Intel Xeon).", "PBEsol single point of a partly opened cut, in VASP, 2 runs (28 atoms): 283 to 458 s each on 32 vCPUs (AMD EPYC, Intel Xeon).", "RPBE relaxation of the crystal, in VASP (1 atoms): 33 s on 16 vCPUs (AMD EPYC).", "RPBE single point of the closed cell, in VASP, 2 runs (28 atoms): 279 to 411 s each on 32 vCPUs (AMD EPYC).", "RPBE single point of a slab, in VASP, 4 runs (28 atoms): 313 to 608 s each on 32 vCPUs (AMD EPYC, Intel Xeon).", "RPBE single point of a partly opened cut, in VASP, 2 runs (28 atoms): 412 to 525 s each on 32 vCPUs (AMD EPYC).", "r²SCAN+rVV10 single point of the closed cell, in VASP, 2 runs (28 atoms): 389 to 1,246 s each on 32 vCPUs (AMD EPYC, Intel Xeon).", "r²SCAN+rVV10 single point of a slab, in VASP, 4 runs (28 atoms): 911 to 1,510 s each on 32 vCPUs (AMD EPYC, Intel Xeon).", "r²SCAN+rVV10 single point of a partly opened cut, in VASP, 2 runs (28 atoms): 936 to 1,182 s each on 32 vCPUs (AMD EPYC, Intel Xeon).", "r²SCAN relaxation of the crystal with its guest, in VASP (28 atoms): 599 s on 32 vCPUs (AMD EPYC)."]}